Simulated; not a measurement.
{"formula": "MgTi2Al2", "space_group": "P4/mbm", "property": "magnetic ground state among collinear orders", "method": {"name": "r²SCAN", "program": "dft", "known_error": "On metals with no moment on V to Ni or in an f shell in our tests, it told rightly whether a magnet has a net moment or is an antiferromagnet in 4 of 7, gave moments to 7 of 18 that have no magnetic order, and made weak magnets' moments several times too large. Its competing phases and elements may have used any of our builds. Put on one zero, their energies agreed within 0.13 meV per atom in nine of ten, but about one magnetic run in fifty ended in another state."}, "notes": ["The moments are spins alone, and a site's is that within a sphere whose radius is about 0.4 of its atom's shortest bond."], "caution": "Some of these results are doubtful; see the notes after them.", "structure": {"cell": {"a": 7.429, "c": 3.195}, "sites": [["Mg", "2a", 0, 0, 0], ["Ti", "4h", 0.1737, 0.6737, 0.5], ["Al", "4g", 0.377, 0.877, 0]], "relaxed_in": "r²SCAN", "starting_structure": "a guess, made by putting other elements into a structure that a learned potential had relaxed, and scaling its cell"}, "values": {"magnetic_order": "antiferromagnetic", "kind_of_order_is_decided_in_this_method": false, "net_moment_μB_per_formula_unit": 0.0, "site_moments_μB": {"Ti": [0.56, -0.56]}, "list_of_orders": [{"order": "parallel spins (0.2 μB on Ti)", "energy_meV_per_magnetic_atom": 0}, {"order": "the ground state's order (spins opposed in all of the Ti–Ti pairs at 3.18 Å, none at 3.66 Å, all at 3.88 Å and none at 5.49 Å)", "energy_meV_per_magnetic_atom": 0.0}, {"order": "spins opposed in all of the Ti–Ti pairs at 3.18 Å, all at 3.66 Å, half at 3.88 Å and all at 5.49 Å (0.4 μB on Ti)", "energy_meV_per_magnetic_atom": 2.6}, {"order": "spins opposed in all of the Ti–Ti pairs at 3.18 Å, all at 3.66 Å, half at 3.88 Å and none at 5.49 Å (0.4 μB on Ti)", "energy_meV_per_magnetic_atom": 2.7}]}, "ground_state": {"method": "r²SCAN", "program": "dft", "energy_above_hull_meV_per_atom": 158}, "notes_on_the_results": {"notes": ["By their coarse meshes of k-points, the list's energies can be several meV off.", "The crystal's relaxation moved far from the starting structure.", "The magnetic order is undecided, since the lowest states are too close to rank with confidence. One of them has a net moment of 0.6 μB per formula unit, and the values are for another. Spins are opposed in all of the Ti–Ti pairs at 3.20 Å and in none at 3.65 Å. DFT often gives a metal weak moments that the real one lacks, so this one's may not be real.", "This is the lowest state found from 17 collinear starts. The list's distances and energies, per Ti, are from rougher runs with fewer k-points, on the structure relaxed from parallel spins. With the two compared states relaxed and with the full k-points, this state lies 1.6 meV per Ti below parallel spins. The list leaves out further states, from +6.3 up."]}}